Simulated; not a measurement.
{"material": "P4₂/mnm GeO₂(100) on Fm-3m ScN(100)", "family": "junctions of semiconductors and insulators", "design": {"substrate": "ScN", "film": "GeO2", "fit": 1}, "method": "One abrupt interface between two stoichiometric slabs in vacuum, at 0 K, with the film strained to the substrate. Indices are on the axes of each space group's standard setting. Each crystal was relaxed beforehand in r²SCAN+rVV10 in VASP. The learned potential PET-MAD ranked its faces and endings, and with D3 chose the arrangement, and but for magnetic metals and some other magnets set the film's thinning and inner displacements and each slab's far face, which DFT holds as they are. r²SCAN+rVV10 in our DFT code (PAW, 480 eV, dipole correction) relaxed up to 6 Å on each side of the interface, and the same atoms of each slab alone, for up to three pairs of endings. The values are those of the pair with the highest work of separation less the cost of its two cuts, which is the potential's less what the bare slabs gain in DFT. Band edges are those of the unstrained bulk crystals in HSE06, plus any spin–orbit shift from r²SCAN in VASP, lined up by the atoms' potentials in each slab's middle, and followed to the interface along any field there.", "check_against_measurements": {"summary": "The valence offsets were compared with published measurements on 103 pairs, whatever face was measured, and the conduction offsets on 40, many of them derived from measured gaps. They were 0.91 and 0.93 eV off (root mean square). Half of the valence offsets were within 0.38 eV, but 19 missed by over 1 eV, and the worst by 3.9 eV. Sorted afterwards, those with a face that is said to be made neutral by a partly filled plane, or with a warning of a field, did no better than predicting no change, and those with a gap of over 6 eV were about 1.2 eV off. The work and the dipole are unchecked. About a fifth of the library was added after this comparison: most of its magnets, ordered alloys and semimetals, every crystal of over 24 atoms, and those with Pr, Nd or a noble gas.", "properties": {"valence offset": {"bar": "missed, with a mean error in a change of 0.92 eV, against a bar of 0.35 and 1.76 for predicting no change", "least_change_taken_as_resolved": "0.95 eV"}, "conduction offset": {"bar": "missed, with a mean error in a change of 0.70 eV, against a bar of 0.35 and 1.42 for predicting no change", "least_change_taken_as_resolved": "0.95 eV"}}}, "known_limit": "Our DFT code often warns that a k-mesh, which is shifted off Γ, lacks the crystal's symmetry. For 107 bulk crystals with that warning, the HSE06 gaps were within 0.1 eV of VASP's. Its effect on the slabs is untested.", "warnings": ["Nothing tests how far the two crystals would react in time, or whether this interface could be grown. Other faces, endings or oxygen contents can give very different values."], "caution": "Some of these results are doubtful; see the notes after them.", "substrate": {"formula": "ScN", "space_group": "Fm-3m", "lattice_lengths_A": [4.503, 4.503, 4.503], "face": "(100)", "cells_in_the_ending": 1, "outer_planes_before_relaxing": "ScN, ScN at 2.3 Å", "on_the_relaxed_bare_face": "each element's outermost atom lies at a depth of 0.0 Å for N and 0.0 Å for Sc", "hse06_gap_eV": 0.92, "r2scan_rvv10_gap_without_spin_orbit_coupling_eV": 0.32, "spin_orbit_coupling_included": false, "bare_ionisation_energy_eV": 4.22, "bare_electron_affinity_eV": 3.3}, "film": {"formula": "GeO2", "space_group": "P4_2/mnm", "lattice_lengths_A": [4.4, 4.4, 2.875], "face": "(100)", "cells_in_the_ending": 1, "outer_planes_before_relaxing": "O, Ge at 0.9 Å, O at 1.7 Å, O at 2.2 Å", "on_the_relaxed_bare_face": "each element's outermost atom lies at a depth of 0.0 Å for O and 1.0 Å for Ge", "note": "The lattice lengths are the unstrained crystal's, and the bare levels the strained film's.", "hse06_gap_eV": 3.75, "r2scan_rvv10_gap_without_spin_orbit_coupling_eV": 2.51, "spin_orbit_coupling_included": true, "bare_ionisation_energy_eV": 9.51, "bare_electron_affinity_eV": 5.76}, "fit": "3 cells of GeO₂(100) on 4 of ScN(100), with [010] along [001], in 40.6 Å² and 152 atoms; the film is strained by +4.4% and +2.4% in the plane and −3.2% along its normal", "values": {"valence_offset_eV": -2.9, "conduction_offset_eV": -0.07, "work_of_separation_J_per_m2": 0.67, "shortest_distance_across_A": 2.25, "interface_dipole_eV": 2.39, "alignment": "between types I and II, as the two conduction edges are nearly level"}, "standard_errors": {}, "definitions": {"valence_offset_eV": "The film's valence edge less the substrate's.", "conduction_offset_eV": "The film's conduction edge less the substrate's.", "work_of_separation_J_per_m2": "The energy to part the interface into two relaxed slabs, with the film still strained.", "shortest_distance_across_A": "The shortest distance between an atom of the substrate and one of the film.", "interface_dipole_eV": "How far joining raises the film's levels against the substrate's, from where a common vacuum level puts them."}, "search": ["the learned potential PET-MAD, with D3's dispersion, relaxed 32 placings, and has a work of separation of 1.13 J/m² for this one", "ScN ends, before relaxing and in one cell of its face, in ScN, ScN at 2.3 Å", "GeO₂ ends, before relaxing and in one cell of its face, in O, Ge at 0.9 Å, O at 1.7 Å, O at 2.2 Å"], "other_endings": [], "bonding": "shortest distance across 2.25 Å (O–Sc, the film's atom first); contacts within 1.17 times their covalent radii and 0.7 Å of both atoms' shortest: O–Sc 7.4 per nm² at 2.25–2.33 Å, Ge–Sc 2.5 per nm² at 3.20 Å", "structure": {"cell_A": [[3.184, 3.184, 0.0], [-6.369, 6.369, 0.0], [0.0, 0.0, 53.76]], "symbols": "Sc N Sc N Sc N Sc N Sc N Sc N Sc N Sc N Sc N Sc N Sc N Sc N Sc N Sc N Sc N Sc N Sc N Sc N Sc N Sc N Sc N Sc N Sc N Sc N Sc N Sc N Sc N Sc N Sc N Sc N Sc N Sc N Sc N Sc N Sc N Sc N Sc N Sc N Sc N Sc N O Ge O O Ge O O Ge O O Ge O O Ge O O Ge O O Ge O O Ge O O Ge O O Ge O O Ge O O Ge O O Ge O O Ge O O Ge O O Ge O O Ge O O Ge O O Ge O O Ge O O Ge O O Ge O O Ge O O Ge O", "substrate_atoms": 80, "positions_from_the_learned_potential_A": [[-1.59, 4.78, 7.35], [0.0, 6.37, 7.32], [-3.18, 3.18, 9.52], [-1.59, 4.78, 9.5], [-1.59, 4.78, 11.74], [-3.18, 3.18, 11.74], [-3.18, 3.18, 13.99], [-1.59, 4.78, 13.99], [-1.59, 4.78, 16.24], [-3.18, 3.18, 16.24], [-3.18, 3.18, 18.49], [-1.59, 4.78, 18.49], [-1.59, 4.78, 20.75], [-3.18, 3.18, 20.75], [-3.18, 3.18, 23.0], [-1.59, 4.78, 22.93], [-1.58, 4.77, 25.25], [-3.18, 3.2, 25.14], [-3.19, 3.19, 27.62], [-1.57, 4.81, 27.34], [-1.59, 7.96, 7.35], [-3.18, 6.37, 7.32], [-3.18, 6.37, 9.52], [-1.59, 7.96, 9.5], [-4.78, 4.78, 11.74], [-3.18, 6.37, 11.74], [-3.18, 6.37, 13.99], [-4.78, 4.78, 13.99], [-1.59, 7.96, 16.24], [-3.18, 6.37, 16.24], [-3.18, 6.37, 18.49], [-4.78, 4.78, 18.49], [-4.78, 4.78, 20.75], [-3.18, 6.37, 20.75], [-3.18, 6.37, 23.0], [-4.78, 4.78, 22.93], [-4.77, 4.78, 25.24], [-3.18, 6.37, 25.2], [-3.18, 6.38, 27.42], [-1.6, 7.95, 27.35], [-4.78, 7.96, 7.35], [-3.18, 9.55, 7.32], [-6.37, 6.37, 9.52], [1.59, 1.59, 9.5], [-4.78, 7.96, 11.74], [0.0, 0.0, 11.74], [-6.37, 6.37, 13.99], [1.59, 1.59, 13.99], [-4.78, 7.96, 16.24], [-6.37, 6.37, 16.24], [-6.37, 6.37, 18.49], [-4.78, 7.96, 18.49], [-4.78, 7.96, 20.75], [-6.37, 6.37, 20.75], [-0.0, 0.0, 23.0], [-4.77, 7.96, 22.93], [1.58, 1.6, 25.25], [-6.36, 6.37, 25.14], [-6.36, 6.37, 27.62], [-4.74, 7.99, 27.34], [1.59, 4.78, 7.35], [0.0, 3.18, 7.32], [0.0, 3.18, 9.52], [1.59, 4.78, 9.5], [-1.59, 1.59, 11.74], [0.0, 3.18, 11.74], [0.0, 3.18, 13.99], [-1.59, 1.59, 13.99], [1.59, 4.78, 16.24], [0.0, 3.18, 16.24], [0.0, 3.18, 18.49], [-1.59, 1.59, 18.49], [-1.59, 1.59, 20.75], [0.0, 3.18, 20.75], [-0.0, 3.18, 22.99], [1.59, 4.77, 22.92], [1.59, 4.77, 25.24], [-0.02, 3.17, 25.17], [-0.0, 3.18, 27.5], [1.52, 4.71, 27.31], [-0.48, 4.82, 46.44], [-1.2, 6.23, 45.48], [-2.56, 2.75, 44.69], [-2.1, 5.33, 44.18], [-1.66, 3.64, 43.34], [-3.32, 4.11, 42.49], [-0.66, 4.64, 42.08], [-1.13, 6.3, 41.22], [0.53, 5.83, 40.36], [-2.13, 5.3, 39.95], [-1.66, 3.64, 39.09], [-3.32, 4.11, 38.23], [-0.67, 4.64, 37.82], [-1.13, 6.3, 36.96], [0.53, 5.83, 36.1], [-2.13, 5.3, 35.69], [-1.66, 3.64, 34.83], [-3.32, 4.13, 33.93], [-0.67, 4.68, 33.62], [-1.13, 6.29, 32.63], [-2.59, 2.6, 31.91], [-1.95, 5.28, 31.3], [-1.64, 3.59, 30.71], [-3.06, 3.72, 29.63], [-2.6, 6.94, 46.44], [-3.32, 8.35, 45.48], [-4.68, 4.87, 44.69], [-4.22, 7.45, 44.18], [-3.79, 5.76, 43.34], [-5.44, 6.23, 42.49], [-2.79, 6.76, 42.08], [-3.25, 8.42, 41.22], [-1.6, 7.96, 40.36], [-4.25, 7.43, 39.95], [-3.79, 5.77, 39.09], [-5.44, 6.23, 38.23], [-2.79, 6.76, 37.82], [-3.25, 8.42, 36.96], [-1.6, 7.96, 36.1], [-4.25, 7.43, 35.69], [-3.79, 5.77, 34.83], [-5.43, 6.23, 33.93], [-2.79, 6.76, 33.47], [-3.26, 8.42, 32.63], [-1.6, 7.95, 31.69], [-4.27, 7.6, 31.3], [-3.88, 5.65, 30.25], [-5.84, 6.49, 29.62], [1.64, 2.7, 46.44], [0.92, 4.11, 45.48], [-0.43, 0.62, 44.69], [0.02, 3.21, 44.18], [0.46, 1.52, 43.34], [-1.2, 1.99, 42.49], [1.46, 2.52, 42.08], [0.99, 4.17, 41.22], [2.65, 3.71, 40.36], [-0.0, 3.18, 39.95], [0.46, 1.52, 39.09], [-1.2, 1.98, 38.23], [1.46, 2.51, 37.82], [0.99, 4.17, 36.96], [2.65, 3.71, 36.1], [-0.0, 3.18, 35.69], [0.46, 1.52, 34.83], [-1.19, 1.99, 34.01], [1.49, 2.51, 33.62], [0.98, 4.16, 32.83], [-0.58, 0.6, 31.91], [0.01, 3.19, 31.63], [0.41, 1.54, 30.7], [-0.58, 2.61, 29.53]], "relaxed_positions_A": [[-1.59, 4.78, 7.35], [0.0, 6.37, 7.32], [-3.18, 3.18, 9.52], [-1.59, 4.78, 9.5], [-1.59, 4.78, 11.74], [-3.18, 3.18, 11.74], [-3.18, 3.18, 13.99], [-1.59, 4.78, 13.99], [-1.59, 4.78, 16.24], [-3.18, 3.18, 16.24], [-3.18, 3.18, 18.49], [-1.59, 4.78, 18.49], [-1.59, 4.78, 20.75], [-3.18, 3.18, 20.75], [-3.18, 3.18, 23.0], [-1.59, 4.78, 22.97], [-1.58, 4.77, 25.25], [-3.18, 3.2, 25.21], [-3.19, 3.2, 27.56], [-1.56, 4.8, 27.39], [-1.59, 7.96, 7.35], [-3.18, 6.37, 7.32], [-3.18, 6.37, 9.52], [-1.59, 7.96, 9.5], [-4.78, 4.78, 11.74], [-3.18, 6.37, 11.74], [-3.18, 6.37, 13.99], [-4.78, 4.78, 13.99], [-1.59, 7.96, 16.24], [-3.18, 6.37, 16.24], [-3.18, 6.37, 18.49], [-4.78, 4.78, 18.49], [-4.78, 4.78, 20.75], [-3.18, 6.37, 20.75], [-3.18, 6.37, 22.99], [-4.77, 4.78, 22.97], [-4.77, 4.78, 25.23], [-3.18, 6.37, 25.23], [-3.17, 6.38, 27.4], [-1.59, 7.96, 27.37], [-4.78, 7.96, 7.35], [-3.18, 9.55, 7.32], [-6.37, 6.37, 9.52], [1.59, 1.59, 9.5], [-4.78, 7.96, 11.74], [0.0, 0.0, 11.74], [-6.37, 6.37, 13.99], [1.59, 1.59, 13.99], [-4.78, 7.96, 16.24], [-6.37, 6.37, 16.24], [-6.37, 6.37, 18.49], [-4.78, 7.96, 18.49], [-4.78, 7.96, 20.75], [-6.37, 6.37, 20.75], [-0.0, 0.0, 23.0], [-4.77, 7.96, 22.97], [1.58, 1.61, 25.25], [-6.36, 6.37, 25.21], [-6.36, 6.36, 27.56], [-4.75, 7.99, 27.39], [1.59, 4.78, 7.35], [0.0, 3.18, 7.32], [0.0, 3.18, 9.52], [1.59, 4.78, 9.5], [-1.59, 1.59, 11.74], [0.0, 3.18, 11.74], [0.0, 3.18, 13.99], [-1.59, 1.59, 13.99], [1.59, 4.78, 16.24], [0.0, 3.18, 16.24], [0.0, 3.18, 18.49], [-1.59, 1.59, 18.49], [-1.59, 1.59, 20.75], [0.0, 3.18, 20.75], [-0.0, 3.18, 22.99], [1.59, 4.77, 22.96], [1.59, 4.77, 25.24], [-0.01, 3.17, 25.22], [-0.01, 3.17, 27.49], [1.53, 4.71, 27.34], [-0.5, 4.8, 46.5], [-1.22, 6.21, 45.55], [-2.58, 2.73, 44.75], [-2.12, 5.31, 44.24], [-1.68, 3.62, 43.4], [-3.34, 4.09, 42.55], [-0.68, 4.62, 42.14], [-1.15, 6.27, 41.28], [0.51, 5.81, 40.42], [-2.15, 5.28, 40.01], [-1.68, 3.62, 39.15], [-3.34, 4.08, 38.29], [-0.69, 4.61, 37.88], [-1.15, 6.27, 37.02], [0.51, 5.81, 36.16], [-2.15, 5.28, 35.75], [-1.68, 3.62, 34.89], [-3.35, 4.09, 34.01], [-0.69, 4.65, 33.67], [-1.16, 6.26, 32.73], [-2.62, 2.6, 31.95], [-1.99, 5.31, 31.36], [-1.68, 3.6, 30.74], [-3.16, 3.91, 29.7], [-2.62, 6.92, 46.5], [-3.34, 8.33, 45.55], [-4.7, 4.85, 44.75], [-4.24, 7.43, 44.24], [-3.81, 5.74, 43.4], [-5.46, 6.21, 42.55], [-2.81, 6.74, 42.14], [-3.27, 8.4, 41.28], [-1.62, 7.94, 40.42], [-4.27, 7.41, 40.01], [-3.81, 5.74, 39.15], [-5.46, 6.21, 38.29], [-2.81, 6.74, 37.88], [-3.27, 8.4, 37.02], [-1.62, 7.94, 36.16], [-4.27, 7.41, 35.75], [-3.81, 5.74, 34.89], [-5.46, 6.21, 34.01], [-2.82, 6.73, 33.56], [-3.29, 8.39, 32.73], [-1.63, 7.93, 31.82], [-4.24, 7.56, 31.36], [-3.99, 5.56, 30.39], [-5.64, 6.39, 29.7], [1.62, 2.68, 46.5], [0.91, 4.08, 45.55], [-0.45, 0.6, 44.75], [0.0, 3.18, 44.24], [0.44, 1.5, 43.4], [-1.22, 1.97, 42.55], [1.44, 2.5, 42.14], [0.97, 4.15, 41.28], [2.63, 3.69, 40.42], [-0.02, 3.16, 40.01], [0.44, 1.5, 39.15], [-1.22, 1.96, 38.29], [1.44, 2.49, 37.88], [0.97, 4.15, 37.02], [2.63, 3.69, 36.16], [-0.02, 3.16, 35.75], [0.44, 1.5, 34.89], [-1.21, 1.97, 34.07], [1.46, 2.49, 33.67], [0.97, 4.16, 32.86], [-0.58, 0.56, 31.95], [0.02, 3.21, 31.63], [0.41, 1.51, 30.74], [-0.73, 2.46, 29.6]], "largest_force_eV_per_A": 0.166}, "notes_on_the_results": {"warnings": ["The slab of ScN carries a field, by which its levels are put 0.21 eV higher at the interface than in its middle. The values are less sure for that.", "The joined cell has next to no gap in r²SCAN, so the offsets depend on how the states there are filled."]}, "run_times": ["structure search with the learned potential PET-MAD and D3 (152 atoms): 290 s on 16 vCPUs (Intel Xeon).", "r²SCAN+rVV10 potentials and edges of a bulk crystal in our DFT code, 2 runs (2 to 6 atoms): 3 to 4 s each on 16 vCPUs (AMD EPYC).", "HSE06 band edges of a bulk crystal in our DFT code, 2 runs (2 to 6 atoms): 4 to 5 s each on 16 vCPUs (AMD EPYC).", "r²SCAN+rVV10 relaxation of a slab in our DFT code, 3 runs (72 to 152 atoms): 44 to 681 s each on 16 vCPUs (AMD EPYC).", "r²SCAN+rVV10 single point of a slab in our DFT code, 3 runs (72 to 152 atoms): 37 to 408 s each on 16 vCPUs (AMD EPYC, Intel Xeon)."]}